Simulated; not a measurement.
{"material": "a (001) superlattice of perovskite SrTiO₃ and SrHfO₃, with 1 and 1 planes of cations in turn, stress-free", "wanted": "its energy against competing phases", "series": ["a (001) superlattice of perovskite SrTiO₃ and another oxide, with 1 and 1 planes of cations in turn, stress-free: that oxide changes", "a (hkl) superlattice of perovskite SrTiO₃ and SrHfO₃, with 1 and 1 planes of cations in turn, stress-free: the layers' plane changes", "a (001) superlattice of perovskite SrTiO₃ and SrHfO₃, stress-free: the number of planes of each changes"], "method": "Plane-wave PAW DFT in VASP 6.6.1 (a patched build, r10), at 0 K and without spin, in a neutral periodic cell, Sr₈Ti₄Hf₄O₂₄. It has a cutoff of 600 eV, mostly the GW potentials, a correction for Pulay stress, and 8 k-points, moved a quarter of a step off Γ. The learned potential PET-MAD searched for distortions from 34 shaken starts, and PBEsol relaxed its lowest 3 minima and went on from the lowest. Each functional relaxed the atoms and the lattice itself, and went on downhill wherever a vibration at Γ was unstable, alone or with a strain, whose stiffness was taken from the learned potential. So only distortions with this cell's period were tried. Each other phase has its own search and relaxations, in a cell and on a k-mesh of its own. HSE06's energies are for the r²SCAN+rVV10 structures, as PBEsol's on a fine k-mesh plus the hybrid's change from it on a coarse one.", "definitions": "A formula unit is that of the undoped host, SrTiO₃, with its share of any added or missing atoms. Energies have no zero-point or thermal part, and no surfaces. A cell's framework is the bonds of the cations on Ti's sites, up to 1.3 times each one's mean length. The cell counts as its phase while it keeps most of the ideal framework's bonds, gains few others, and keeps roughly its shape, so it may be tilted, distorted, or rebuilt around a dopant. Coordinations are Hoppe's effective ones. Other compounds of these elements, which weren't tried, may lie lower.", "known_errors": ["These energies have no check against measurements for such oxides.", "No superlattice has a check against measurements.", "In four cases, finer k-meshes moved these energies by up to 1.5 meV per formula unit (6% of that difference), and HSE06's by up to 4 meV (1% of that one).", "The learned potential slightly favours polar forms. Of the first 135 cells that were searched again from another seed, two ended lower, by 1 and 4 meV per formula unit. "], "a_formula_unit_could_split_into": {"perovskite SrTiO₃": 0.5, "perovskite SrHfO₃": 0.5}, "its energy over the compounds into which it could split, in meV per formula unit": {"r²SCAN+rVV10": 58.3, "PBEsol": 59.3, "LDA": 67.8, "HSE06": 60.6, "methods_agree_on_the_sign": "yes"}, "each_phase_in_r²SCAN+rVV10": {"perovskite": {"space_group": "Pc", "a_b_c_A": [3.987, 3.987, 4.002], "volume_per_formula_unit_A3": 63.62, "mean_bond_A_and_coordination": {"Sr": [2.727, 10.0], "Ti": [1.949, 5.5], "Hf": [2.062, 6.0]}, "framework's_bonds": {"ideal": 48, "lost": 0, "new": 0}, "largest_shift_from_an_ideal_site_A": 0.51, "HSE06_gap_eV": 4.02}, "perovskite SrTiO₃": {"space_group": "Cc", "a_b_c_A": [3.899, 3.899, 3.894], "volume_per_formula_unit_A3": 59.2, "mean_bond_A_and_coordination": {"Sr": [2.743, 11.7], "Ti": [1.949, 5.9]}, "framework's_bonds": {"ideal": 24, "lost": 0, "new": 0}, "largest_shift_from_an_ideal_site_A": 0.13, "HSE06_gap_eV": 3.49}, "perovskite SrHfO₃": {"space_group": "Pnma", "a_b_c_A": [4.078, 4.078, 4.071], "volume_per_formula_unit_A3": 67.69, "mean_bond_A_and_coordination": {"Sr": [2.687, 8.2], "Hf": [2.078, 6.0]}, "framework's_bonds": {"ideal": 24, "lost": 0, "new": 0}, "largest_shift_from_an_ideal_site_A": 0.41, "HSE06_gap_eV": 5.86}}, "run_times": ["a search with the learned potential PET-MAD, 3 runs (20 to 40 atoms): 61 to 218 s each on 16 vCPUs (AMD EPYC).", "PBEsol relaxation in VASP, 4 runs (40 atoms): 361 to 555 s each on 32 vCPUs (AMD EPYC, Intel Xeon).", "PBEsol forces on displaced atoms in VASP, 4 runs (40 atoms): 1,000 to 2,240 s each on 32 vCPUs (AMD EPYC, Intel Xeon).", "r²SCAN+rVV10 relaxation in VASP (40 atoms): 1,008 s on 32 vCPUs (AMD EPYC).", "PBEsol permittivity and Born charges by perturbation theory in VASP, 2 runs (40 atoms): 1,794 to 2,297 s each on 32 vCPUs (AMD EPYC, Intel Xeon).", "r²SCAN+rVV10 forces on displaced atoms in VASP, 3 runs (40 atoms): 1,055 to 1,545 s each on 32 vCPUs (AMD EPYC, Intel Xeon).", "r²SCAN+rVV10 relaxation under constant forces in VASP, 2 runs (40 atoms): 944 to 1,369 s each on 32 vCPUs (Intel Xeon).", "r²SCAN+rVV10 levels on a fine mesh in VASP (40 atoms): 642 s on 32 vCPUs (Intel Xeon).", "PBEsol relaxation under constant forces in VASP, 2 runs (40 atoms): 361 to 368 s each on 32 vCPUs (AMD EPYC).", "PBEsol levels on a fine mesh in VASP, 2 runs (40 atoms): 344 to 395 s each on 32 vCPUs (Intel Xeon).", "LDA relaxation in VASP (40 atoms): 355 s on 32 vCPUs (Intel Xeon).", "LDA forces on displaced atoms in VASP, 2 runs (40 atoms): 317 to 1,429 s each on 32 vCPUs (AMD EPYC).", "LDA permittivity and Born charges by perturbation theory in VASP (40 atoms): 2,108 s on 32 vCPUs (Intel Xeon).", "LDA relaxation under constant forces in VASP, 2 runs (40 atoms): 359 to 376 s each on 32 vCPUs (AMD EPYC).", "LDA levels on a fine mesh in VASP (40 atoms): 478 s on 32 vCPUs (Intel Xeon).", "HSE06 single point in VASP, 3 runs (20 to 40 atoms): 371 to 1,526 s each on 32 vCPUs (AMD EPYC).", "dielectric-dependent hybrid single point in VASP (40 atoms): 1,380 s on 32 vCPUs (AMD EPYC).", "PBEsol relaxation in VASP, 4 runs (20 atoms): 121 to 316 s each on 16 vCPUs (AMD EPYC, Intel Xeon).", "PBEsol forces on displaced atoms in VASP, 4 runs (20 atoms): 451 to 1,289 s each on 16 vCPUs (AMD EPYC, Intel Xeon).", "r²SCAN+rVV10 relaxation in VASP, 3 runs (20 atoms): 293 to 1,237 s each on 16 vCPUs (AMD EPYC).", "PBEsol permittivity and Born charges by perturbation theory in VASP, 2 runs (20 atoms): 544 to 1,308 s each on 16 vCPUs (AMD EPYC).", "r²SCAN+rVV10 forces on displaced atoms in VASP, 5 runs (20 atoms): 593 to 840 s each on 16 vCPUs (AMD EPYC).", "LDA relaxation in VASP, 2 runs (20 atoms): 301 to 856 s each on 16 vCPUs (AMD EPYC).", "LDA forces on displaced atoms in VASP, 5 runs (20 atoms): 120 to 584 s each on 16 vCPUs (AMD EPYC).", "PBEsol levels on a fine mesh in VASP, 2 runs (20 atoms): 176 to 229 s each on 16 vCPUs (AMD EPYC)."]}